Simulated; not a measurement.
{"reaction": "HfCpCl3 + Si(OH)(NH2)3 → Hf(OSi(NH2)3)Cl3 + CpH", "site": "Si(OH)(NH2)3 stands for a silanol on nitride. The surface is silicon nitride.", "what": "Exchange. It breaks Hf–C and H–O, and makes Hf–O and H–C.", "abbreviations": {"CpH": "cyclopentadiene, C5H6", "Cp": "cyclopentadienyl, C5H5"}, "about": "In area-selective deposition, unwanted growth often starts at a few sites or flaws of the surface that should stay bare. This is one first reaction at such a site, of a precursor, a fragment of one, an inhibitor, a co-reactant or a by-product. The second reactant is a small molecule that stands for one site of a surface, and its other groups only cap the bonds that would go on into the solid. It's free in the gas, so it lacks the solid's stiffness, crowding and neighbouring sites, and a cap that bends round and binds can set a value or a trend. Each molecule is taken as a monomer, though some dimerise, as many of Al's do. The entropies and rates are those of two free molecules, so they don't give a chance of sticking to a surface. The reaction was listed by rule, so the same pair may react faster in another way, and its molecules may never have been made. A complex may be held by a cap, and needn't be the lowest. Formulas show which atoms were joined at the start, and no multiple bonds.", "method": {"program": "PySCF 2.15.1, in Gaussian basis sets with density fitting. Elements beyond Kr have scalar-relativistic core potentials, and lighter ones no relativity.", "search": "The learned potential OrbMol-v2 searched each molecule's shapes, conformers and spins. It sought the path from random guesses with the bonds half made, and by drawing the free molecules together, and followed each saddle down on both sides. Isomers of one complex are taken to interconvert freely.", "structures": "The lowest few forms of each molecule and the lowest path's saddles were relaxed in ωB97X-D3(BJ), in def2-TZVP with def2-SVP on C and H. So were that path's intermediates, and the reactants' complex and the deepest one where the potential binds them by over 34 kJ/mol, in one whole spin. That functional also gave the harmonic vibrations (by finite differences), the dipoles, the Mayer bond orders and the Hirshfeld charges, whose free atoms are spherical, spin-restricted Hartree–Fock ones.", "energies": "Single points on those structures in def2-TZVPD, with no counterpoise correction. ωB97M-V is the main method, and each molecule has the spin that is lowest in it. Open shells are unrestricted, and so is a singlet saddle, pair's complex or molecule with a partly filled d shell, where ωB97X-D3(BJ) finds that lower. Those states were tested for stability only in that functional, from which the others start. The d⁰ molecules of Cr, Ru and Os were tested too, unless a doubt says otherwise, but are taken as open shells only where all four functionals prefer that by 8 kJ/mol or more, since exact exchange favours it. Other singlet molecules are restricted and untested. r²SCAN has no exact exchange, and usually puts barriers too low. Spin–orbit coupling is left out, but for the levels of free O, OH and halogen atoms, which are from separate first-order PBE0 runs in our DFT code.", "CCSD(T)": "On restricted Hartree–Fock orbitals with a frozen core, in def2-TZVPP, plus MP2's change on going to def2-QZVPP. It isn't extrapolated to a complete basis. Transition metals' outer s and p shells, and the d shells of Ga to Br and In to I, are correlated in these valence bases with no counterpoise correction, which overbinds their saddles and complexes (by up to 26 kJ/mol, or 39%, in a few tests in MP2).", "thermal_terms": "Ideal gases at 1 bar, of rigid rotors with unscaled harmonic vibrations, each in one conformer. The entropy of modes under about 100 cm⁻¹ is damped by Grimme's formula. All the methods share these terms.", "rates": "Transition-state theory from the free reactants over each saddle, with Eckart's tunnelling. That is in series with their meeting, as hard spheres 5 Å across, and with the products' parting, by detailed balance with such a meeting (or for a single product, with its falling apart at kT/h). They're forward rates, in the limit of high pressure, with any complex in a steady state. An error of 10 kJ/mol changes one eightfold at 300 °C. The shared entropies' error can be tenfold too, and isn't in the spread."}, "known_errors": ["Against measurements on small molecules, ωB97M-V missed three of our five marks. Its reaction enthalpies are off by 7 kJ/mol on average (8%) in 27 cases with no transition metal, which passed, and by 20 (24%) in 14 with one, which missed. Its 16 rates of abstraction are off threefold on average, which passed. Its 12 other rates are off twentyfold, and their changes between like cases by 106%, which missed. The worst are its only two of transition metals: Ti(NMe2)4 with NH3 is ten million times too slow, for no known reason, and Fe(CO)4 with H2, which changes spin, 20,000 times too fast. Its 20 activation energies are off by 7 kJ/mol (42%), which missed. In that order CCSD(T), which lacks that Ti case, is off by 6%, 16%, elevenfold, eightfold and 21%. Four more cases have no calculated rate. Nearly all the rates are of silanes and germanes, and none is of Mo, W, Ru, Rh or Ir, nor of an exchange between centres, a silylation, an addition to an oxo or a transfer of O.", "In 47 random cases with a rate, most of them small, a separate search from other random starts gave one over ten times higher in 1 (2%), by 300,000 times, and over ten times lower in 2.", "DFT refines only the potential's lowest saddle for a stage, unless that fails. ", "No site's model was checked against a measurement on a surface. So a small difference between two sites may be chance."], "molecules": {"HfCpCl3": {"spin": "singlet", "reacting_bonds": ["Hf–C 2.47 Å, order 0.37; summed over that group's 5 donor atoms, 1.82"], "charges_e": ["Hf +0.56"], "dipole_D": 4.32, "symmetry_number": 1}, "Si(OH)(NH2)3": {"spin": "singlet", "reacting_bonds": ["H–O 0.96 Å, order 0.94"], "dipole_D": 1.44, "symmetry_number": 1}, "Hf(OSi(NH2)3)Cl3": {"spin": "singlet", "reacting_bonds": ["Hf–O 1.96 Å, order 1.05"], "charges_e": ["Hf +0.66"], "dipole_D": 6.95, "symmetry_number": 1}, "CpH": {"spin": "singlet", "reacting_bonds": ["H–C 1.11 Å, order 0.92"], "dipole_D": 0.49, "symmetry_number": 2}}, "reaction_enthalpy_at_298_K_kJ_mol": {"ωB97M-V": -26.7, "PW6B95-D3(BJ)": -20.5, "PBE0-D3(BJ)": -23.7, "r²SCAN-D4": -31.9, "CCSD(T)": -28.0, "range": "11.4 kJ/mol, 44% of their mean size", "signs": "agree"}, "of_which_zero_point_kJ_mol": -0.5, "reaction_entropy_at_298_K_J_mol_K": -17.5, "ωB97M-V_reaction_free_energy_at_1_bar_kJ_mol": {"100 °C": -19.8, "200 °C": -17.2, "300 °C": -14.4, "400 °C": -11.5}, "paths": [{"whole_spin": "singlet", "tries": 224, "path": "The lowest found. A lower one may exist.", "stages": [{"saddle_between": "the reactants' complex and the products' complex, by descents on the potential, whose saddle is like this one", "imaginary_mode_cm-1": "1326i", "enthalpy_over_the_free_reactants_at_298_K_kJ_mol": {"ωB97M-V": 15.3, "PW6B95-D3(BJ)": 17.8, "PBE0-D3(BJ)": 9.0, "r²SCAN-D4": -0.2, "range": "18.0 kJ/mol, 170% of their mean size", "signs": "too near zero to tell"}, "of_which_zero_point_kJ_mol": -7.6, "entropy_at_298_K_J_mol_K": -221.8, "parting": ["Hf–C 2.55 Å, order 0.41; summed over that group's 5 donor atoms, 0.69", "H–O 1.26 Å, order 0.36"], "forming": ["Hf–O 2.11 Å, order 0.66", "H–C 1.40 Å, order 0.48"], "other_bonds_between_the_two": ["Hf–N 2.40 Å, order 0.44"], "charge_on_the_first_reactants_atoms_e": -0.17, "structure_Å": "Hf 0.00 0.00 0.00; C -2.45 -1.59 -2.33; H -2.54 -2.57 -2.78; C -3.31 -1.05 -1.29; H -4.28 -1.46 -1.00; C -2.90 0.30 -1.07; H -3.35 1.01 -0.37; C -1.73 0.52 -1.81; H -1.22 1.49 -1.92; C -1.47 -0.66 -2.61; H -0.65 -0.76 -3.32; Cl 1.41 -0.52 1.86; Cl -0.79 1.98 1.04; Cl 1.59 0.76 -1.60; N -1.56 -4.09 -0.36; H -1.32 -5.07 -0.33; H -2.30 -3.88 -1.00; Si -0.57 -2.92 0.35; N 0.73 -2.20 -0.62; H 1.69 -2.39 -0.35; H 0.64 -2.34 -1.62; N 0.13 -3.60 1.73; H -0.44 -4.17 2.34; H 0.81 -3.07 2.25; O -1.42 -1.49 0.49; H -2.43 -1.34 -0.24"}], "lowest_complexes_found": [{"what": "the reactants' complex", "enthalpy_over_the_free_reactants_at_298_K_kJ_mol": {"ωB97M-V": -108.0, "PW6B95-D3(BJ)": -108.9, "PBE0-D3(BJ)": -97.4, "r²SCAN-D4": -94.6, "range": "14.3 kJ/mol, 14% of their mean size", "signs": "agree"}, "entropy_at_298_K_J_mol_K": -220.3, "parting": ["Hf–C 2.49 Å, order 0.38; summed over that group's 5 donor atoms, 1.86", "H–O 0.97 Å, order 0.90"], "forming": ["Hf–O 2.35 Å, order 0.33", "H–C 2.98 Å, order 0.00"], "other_bonds_between_the_two": ["Hf–N 2.37 Å, order 0.42"], "charge_on_the_first_reactants_atoms_e": -0.33}]}], "rates": {"°C": [100, 200, 300, 400], "log10_rate_constant_cm3_per_molecule_and_s": {"ωB97M-V": [-19.7, -19.3, -19.0, -18.7], "PW6B95-D3(BJ)": [-20.1, -19.6, -19.2, -18.9], "PBE0-D3(BJ)": [-18.9, -18.6, -18.4, -18.2], "r²SCAN-D4": [-17.9, -17.8, -17.7, -17.6], "range": [2.2, 1.8, 1.5, 1.3]}, "ωB97M-V_log10_chance_per_collision": [-10.1, -9.8, -9.5, -9.3], "ωB97M-V_limited_at_300_°C_by": "a saddle", "ωB97M-V_tunnelling_factor_at_the_highest_saddle": [3.0, 2.0, 1.6, 1.4]}, "doubts": ["Some of these results are doubtful; see the notes after them."], "notes_on_the_results": {"doubts": ["In the product the new group has bent back and binds the metal again (Hf–N 2.41 Å, order 0.38), which lowers its enthalpy and entropy. A surface may not allow that, unless it's by a neighbouring group of the site itself.", "The highest saddle is also held by another of the model's groups (Hf–N 2.40 Å, order 0.44). Unless that is a neighbouring group of the site itself, a surface may not offer it, so the saddle may lie too low."]}, "run_times": ["search over shapes, conformers and spins, with the learned potential OrbMol-v2, 4 runs (11 to 15 atoms): 20 to 55 s each on 4 vCPUs (AMD EPYC, Intel Xeon).", "ωB97X-D3(BJ) relaxations and vibrations, and single points in four functionals, in PySCF, 2 runs (12 to 14 atoms): 212 to 1,043 s each on 8 vCPUs (AMD EPYC).", "ωB97X-D3(BJ) relaxations and vibrations, and single points in four functionals, in PySCF (15 atoms): 1,377 s on 16 vCPUs (AMD EPYC).", "ωB97X-D3(BJ) relaxations and vibrations, and single points in four functionals, in PySCF (11 atoms): 154 s on 4 vCPUs (AMD EPYC).", "search for a reaction's path, with the learned potential OrbMol-v2, 2 runs (26 atoms): 679 to 987 s each on 16 vCPUs (Intel Xeon).", "ωB97X-D3(BJ) saddle search and vibrations, and single points in four functionals, in PySCF (26 atoms): 2,850 s on 32 vCPUs (Intel Xeon).", "ωB97X-D3(BJ) relaxation of a complex, its vibrations, and single points in four functionals, in PySCF (26 atoms): 3,660 s on 32 vCPUs (AMD EPYC).", "CCSD(T) in a triple-zeta basis, and MP2 in that and a quadruple-zeta one, in PySCF, 2 runs (14 to 15 atoms): 4,706 to 5,719 s each on 32 vCPUs (AMD EPYC).", "CCSD(T) in a triple-zeta basis, and MP2 in that and a quadruple-zeta one, in PySCF, 2 runs (11 to 12 atoms): 295 to 577 s each on 8 vCPUs (AMD EPYC)."]}